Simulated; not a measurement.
{"material": "I-42m Cu₂CdSnTe₄(101) on P2₁/m V₂O₅(001)", "family": "junctions of semiconductors and insulators", "design": {"substrate": "V2O5", "film": "Cu2CdSnTe4", "fit": 1}, "method": "One abrupt interface between two stoichiometric slabs in vacuum, at 0 K, with the film strained to the substrate. Indices are on the axes of each space group's standard setting. Each crystal was relaxed beforehand in r²SCAN+rVV10 in VASP. The learned potential PET-MAD ranked its faces and endings, and with D3 chose the arrangement, and but for magnetic metals and some other magnets set the film's thinning and inner displacements and each slab's far face, which DFT holds as they are. r²SCAN+rVV10 in our DFT code (PAW, 480 eV, dipole correction) relaxed up to 6 Å on each side of the interface, and the same atoms of each slab alone, for up to three pairs of endings. The values are those of the pair with the highest work of separation less the cost of its two cuts, which is the potential's less what the bare slabs gain in DFT. Band edges are those of the unstrained bulk crystals in HSE06, plus any spin–orbit shift from r²SCAN in VASP, lined up by the atoms' potentials in each slab's middle, and followed to the interface along any field there.", "check_against_measurements": {"summary": "The valence offsets were compared with published measurements on 103 pairs, whatever face was measured, and the conduction offsets on 40, many of them derived from measured gaps. They were 0.91 and 0.93 eV off (root mean square). Half of the valence offsets were within 0.38 eV, but 19 missed by over 1 eV, and the worst by 3.9 eV. Sorted afterwards, those with a face that is said to be made neutral by a partly filled plane, or with a warning of a field, did no better than predicting no change, and those with a gap of over 6 eV were about 1.2 eV off. The work and the dipole are unchecked. About a fifth of the library was added after this comparison: most of its magnets, ordered alloys and semimetals, every crystal of over 24 atoms, and those with Pr, Nd or a noble gas.", "properties": {"valence offset": {"bar": "missed, with a mean error in a change of 0.92 eV, against a bar of 0.35 and 1.76 for predicting no change", "least_change_taken_as_resolved": "0.95 eV"}, "conduction offset": {"bar": "missed, with a mean error in a change of 0.70 eV, against a bar of 0.35 and 1.42 for predicting no change", "least_change_taken_as_resolved": "0.95 eV"}}}, "known_limit": "Our DFT code often warns that a k-mesh, which is shifted off Γ, lacks the crystal's symmetry. For 107 bulk crystals with that warning, the HSE06 gaps were within 0.1 eV of VASP's. Its effect on the slabs is untested.", "warnings": ["Spin–orbit coupling may close or invert Cu₂CdSnTe₄'s gap, which these edges don't allow for, so they may be out by a few tenths of an eV.", "Nothing tests how far the two crystals would react in time, or whether this interface could be grown. Other faces, endings or oxygen contents can give very different values."], "caution": "Some of these results are doubtful; see the notes after them.", "substrate": {"formula": "V2O5", "space_group": "P2_1/m", "lattice_lengths_A": [6.248, 3.549, 6.996], "face": "(001)", "cells_in_the_ending": 1, "outer_planes_before_relaxing": "O, VO at 1.5 Å, O₂ at 2.2 Å, V at 2.8 Å", "on_the_relaxed_bare_face": "each element's outermost atom lies at a depth of 0.0 Å for O and 1.5 Å for V", "hse06_gap_eV": 2.83, "r2scan_rvv10_gap_without_spin_orbit_coupling_eV": 1.75, "spin_orbit_coupling_included": false, "bare_ionisation_energy_eV": 9.77, "bare_electron_affinity_eV": 6.94}, "film": {"formula": "Cu2CdSnTe4", "space_group": "I-42m", "lattice_lengths_A": [6.214, 6.214, 12.35], "face": "(101)", "cells_in_the_ending": 1, "outer_planes_before_relaxing": "Te, Sn at 0.6 Å, Te at 1.2 Å, Cu at 2.0 Å", "on_the_relaxed_bare_face": "each element's outermost atom lies at a depth of 0.0 Å for Te, 1.1 Å for Sn, 1.9 Å for Cu and 3.2 Å for Cd", "note": "The lattice lengths are the unstrained crystal's, and the bare levels the strained film's.", "hse06_gap_eV": 0.51, "r2scan_rvv10_gap_without_spin_orbit_coupling_eV": 0.17, "spin_orbit_coupling_included": true, "bare_ionisation_energy_eV": 5.17, "bare_electron_affinity_eV": 4.66}, "fit": "2 cells of Cu₂CdSnTe₄(101) on 4 of V₂O₅(001), with [010] along [100], in 88.7 Å² and 232 atoms; the film is strained by +2.7% and +0.6% in the plane and −1.4% along its normal", "values": {"valence_offset_eV": 2.43, "conduction_offset_eV": 0.11, "work_of_separation_J_per_m2": 0.6, "shortest_distance_across_A": 2.1, "interface_dipole_eV": -2.17, "alignment": "between types I and II, as the two conduction edges are nearly level"}, "standard_errors": {"valence_offset_eV": 0.2, "conduction_offset_eV": 0.2, "interface_dipole_eV": 0.2}, "definitions": {"valence_offset_eV": "The film's valence edge less the substrate's.", "conduction_offset_eV": "The film's conduction edge less the substrate's.", "work_of_separation_J_per_m2": "The energy to part the interface into two relaxed slabs, with the film still strained.", "shortest_distance_across_A": "The shortest distance between an atom of the substrate and one of the film.", "interface_dipole_eV": "How far joining raises the film's levels against the substrate's, from where a common vacuum level puts them.", "standard_errors": "Rough allowances for tied endings, a field in a slab, charge in r²SCAN's bands or a semimetal's gap on the k-mesh. They aren't statistical, and leave out the method's own error."}, "search": ["the learned potential PET-MAD, with D3's dispersion, relaxed 32 placings of 2 pairs of endings, and has a work of separation of 0.66 J/m² for this one", "V₂O₅ ends, before relaxing and in one cell of its face, in O, VO at 1.5 Å, O₂ at 2.2 Å, V at 2.8 Å", "Cu₂CdSnTe₄ ends, before relaxing and in one cell of its face, in Te, Sn at 0.6 Å, Te at 1.2 Å, Cu at 2.0 Å"], "other_endings": ["in the same DFT with Cu₂CdSnTe₄ ending in Cu, Te at 0.8 Å, Cd at 1.4 Å, Te at 2.0 Å, which ranks 0.13 J/m² behind: valence offset +2.19 eV, conduction offset −0.13 eV, dipole −2.39 eV and work of separation 0.47 J/m², with a bare ionisation energy of 5.19 eV for Cu₂CdSnTe₄ and Cu–O nearest across (its joined cell's furthest atom, of Cu, moved 0.66 Å; less sure, for charge in r²SCAN's own bands and a rearranged bare slab)"], "bonding": "shortest distance across 2.10 Å (Sn–O, the film's atom first); contacts within 1.17 times their covalent radii and 0.7 Å of both atoms' shortest: Sn–O 3.4 per nm² at 2.10–2.17 Å", "structure": {"cell_A": [[0.0, 6.248, 0.0], [-14.196, 0.0, 0.0], [0.0, 0.0, 56.0]], "symbols": "O O V O O V O O V O O V O O O O V O O V O O V O O V O O O O V O O V O O V O O V O O O O V O O V O O V O O V O O O O V O O V O O V O O V O O O O V O O V O O V O O V O O O O V O O V O O V O O V O O O O V O O V O O V O O V O O O O V O O V O O V O O V O O O O V O O V O O V O O V O O O O V O O V O O V O O V O O O O V O O V O O V O O V O O Cu Te Cd Te Cu Te Sn Te Cu Te Cd Te Cu Te Sn Te Cu Te Cd Te Cu Te Sn Te Cu Te Cd Te Cu Te Sn Te Cu Te Cd Te Cu Te Sn Te Cu Te Cd Te Cu Te Sn Te Cu Te Cd Te Cu Te Sn Te Cu Te Cd Te Cu Te Sn Te", "substrate_atoms": 168, "positions_from_the_learned_potential_A": [[-7.98, 1.88, 6.57], [-7.99, 5.88, 7.95], [-7.98, 1.48, 8.07], [-9.76, 1.51, 8.68], [-7.99, 3.38, 8.81], [-7.99, 4.91, 9.37], [-9.76, 5.21, 9.83], [-7.99, 0.82, 10.31], [-9.76, 1.13, 10.76], [-9.76, 2.66, 11.29], [-7.99, 4.53, 11.46], [-9.76, 4.57, 12.06], [-9.76, 0.15, 12.19], [-7.99, 1.95, 13.56], [-9.76, 4.15, 13.57], [-7.99, 5.95, 14.94], [-7.99, 1.55, 15.09], [-9.76, 1.56, 15.69], [-7.99, 3.43, 15.84], [-7.99, 4.97, 16.37], [-9.76, 5.29, 16.84], [-7.99, 0.85, 17.29], [-9.76, 1.16, 17.76], [-9.76, 2.71, 18.29], [-7.99, 4.58, 18.44], [-9.76, 4.58, 19.04], [-9.76, 0.19, 19.19], [-7.99, 1.99, 20.56], [-9.76, 4.18, 20.57], [-8.06, 6.02, 21.98], [-8.0, 1.62, 22.07], [-9.78, 1.64, 22.72], [-8.01, 3.49, 22.82], [-8.0, 5.01, 23.37], [-9.81, 5.28, 23.95], [-8.0, 0.98, 24.33], [-9.76, 1.29, 24.72], [-9.78, 2.78, 25.33], [-8.0, 4.67, 25.36], [-9.78, 4.77, 26.06], [-9.7, 0.26, 26.24], [-9.46, 4.19, 27.62], [-4.43, 1.88, 6.57], [-4.44, 5.88, 7.95], [-4.43, 1.48, 8.07], [-6.21, 1.51, 8.68], [-4.44, 3.38, 8.81], [-4.44, 4.91, 9.37], [-6.21, 5.21, 9.83], [-4.44, 0.82, 10.31], [-6.21, 1.13, 10.76], [-6.21, 2.66, 11.29], [-4.44, 4.53, 11.46], [-6.21, 4.57, 12.06], [-6.21, 0.15, 12.19], [-4.44, 1.95, 13.56], [-6.21, 4.15, 13.57], [-4.44, 5.95, 14.94], [-4.44, 1.55, 15.09], [-6.21, 1.56, 15.69], [-4.44, 3.43, 15.84], [-4.44, 4.97, 16.37], [-6.21, 5.29, 16.84], [-4.44, 0.85, 17.29], [-6.21, 1.16, 17.76], [-6.21, 2.71, 18.29], [-4.44, 4.58, 18.44], [-6.21, 4.58, 19.04], [-6.21, 0.19, 19.19], [-4.44, 1.99, 20.56], [-6.21, 4.18, 20.57], [-4.41, 6.01, 21.95], [-4.44, 1.63, 22.07], [-6.22, 1.62, 22.68], [-4.43, 3.49, 22.83], [-4.44, 5.04, 23.35], [-6.22, 5.32, 23.8], [-4.43, 0.95, 24.31], [-6.21, 1.31, 24.68], [-6.19, 2.81, 25.31], [-4.44, 4.69, 25.49], [-6.29, 4.76, 25.98], [-6.23, 0.31, 26.13], [-6.52, 4.42, 27.51], [-0.88, 1.88, 6.57], [-0.89, 5.88, 7.95], [-0.89, 1.48, 8.07], [-2.66, 1.51, 8.68], [-0.89, 3.38, 8.81], [-0.89, 4.91, 9.37], [-2.66, 5.21, 9.83], [-0.89, 0.82, 10.31], [-2.67, 1.13, 10.76], [-2.66, 2.66, 11.29], [-0.89, 4.53, 11.46], [-2.66, 4.57, 12.06], [-2.66, 0.15, 12.19], [-0.89, 1.95, 13.56], [-2.66, 4.15, 13.57], [-0.89, 5.95, 14.94], [-0.89, 1.55, 15.09], [-2.66, 1.56, 15.69], [-0.89, 3.43, 15.84], [-0.89, 4.97, 16.37], [-2.66, 5.29, 16.84], [-0.89, 0.85, 17.29], [-2.66, 1.16, 17.76], [-2.66, 2.71, 18.29], [-0.89, 4.58, 18.44], [-2.66, 4.58, 19.04], [-2.66, 0.19, 19.19], [-0.89, 1.99, 20.56], [-2.66, 4.18, 20.57], [-0.84, 6.02, 22.0], [-0.87, 1.63, 22.07], [-2.65, 1.63, 22.68], [-0.86, 3.49, 22.82], [-0.86, 5.02, 23.38], [-2.66, 5.31, 23.88], [-0.87, 0.98, 24.35], [-2.65, 1.32, 24.67], [-2.66, 2.82, 25.24], [-0.88, 4.7, 25.37], [-2.69, 4.82, 25.94], [-2.65, 0.3, 26.19], [-2.42, 4.25, 27.48], [-11.53, 1.88, 6.57], [-11.54, 5.88, 7.95], [-11.53, 1.48, 8.07], [-13.31, 1.51, 8.68], [-11.54, 3.38, 8.81], [-11.54, 4.91, 9.37], [-13.31, 5.21, 9.83], [-11.54, 0.82, 10.31], [-13.31, 1.13, 10.76], [-13.31, 2.66, 11.29], [-11.54, 4.53, 11.46], [-13.31, 4.57, 12.06], [-13.31, 0.15, 12.19], [-11.53, 1.95, 13.56], [-13.31, 4.15, 13.57], [-11.53, 5.95, 14.94], [-11.53, 1.55, 15.09], [-13.31, 1.56, 15.69], [-11.53, 3.43, 15.84], [-11.53, 4.97, 16.37], [-13.31, 5.29, 16.84], [-11.53, 0.85, 17.29], [-13.31, 1.16, 17.76], [-13.31, 2.71, 18.29], [-11.53, 4.58, 18.44], [-13.31, 4.58, 19.04], [-13.31, 0.19, 19.19], [-11.53, 1.99, 20.56], [-13.31, 4.18, 20.57], [-11.52, 6.02, 21.94], [-11.54, 1.7, 22.08], [-13.29, 1.63, 22.72], [-11.53, 3.52, 22.84], [-11.53, 5.09, 23.31], [-13.26, 5.3, 23.92], [-11.53, 0.9, 24.37], [-13.3, 1.29, 24.74], [-13.28, 2.8, 25.34], [-11.53, 4.65, 25.78], [-13.36, 4.75, 26.06], [-13.34, 0.28, 26.23], [-13.68, 4.29, 27.62], [-1.71, 2.52, 48.6], [-7.37, 3.89, 49.43], [-5.59, 5.3, 47.93], [-2.83, 4.48, 47.61], [-0.77, 6.09, 47.09], [-6.01, 1.26, 46.21], [-3.67, 2.74, 45.58], [-1.38, 1.24, 44.99], [-6.54, 5.88, 44.24], [-4.6, 4.34, 43.46], [-2.27, 5.87, 42.86], [-7.05, 1.2, 42.26], [-5.11, 2.75, 41.5], [-3.15, 1.25, 40.72], [-0.84, 2.76, 40.12], [-5.63, 4.36, 39.54], [-3.67, 5.88, 38.77], [-1.73, 4.34, 37.99], [-6.5, 2.75, 37.38], [-4.18, 1.2, 36.79], [-2.24, 2.75, 36.02], [-7.38, 4.38, 35.24], [-5.07, 5.88, 34.65], [-2.76, 4.36, 34.07], [-0.77, 5.88, 33.24], [-6.05, 1.25, 32.65], [-3.7, 2.73, 32.04], [-2.19, 0.49, 31.28], [-6.32, 5.97, 30.61], [-4.73, 4.05, 29.85], [-1.06, 4.19, 29.09], [-6.15, 1.76, 28.92], [-8.81, 5.65, 48.6], [-0.27, 0.77, 49.43], [-12.69, 2.18, 47.93], [-9.92, 1.35, 47.61], [-7.86, 2.97, 47.09], [-13.11, 4.39, 46.21], [-10.77, 5.87, 45.58], [-8.48, 4.36, 44.99], [-13.64, 2.76, 44.24], [-11.7, 1.22, 43.46], [-9.37, 2.75, 42.86], [-14.14, 4.33, 42.26], [-12.21, 5.88, 41.5], [-10.24, 4.38, 40.72], [-7.93, 5.88, 40.12], [-12.73, 1.23, 39.54], [-10.77, 2.76, 38.77], [-8.83, 1.22, 37.99], [-13.6, 5.87, 37.38], [-11.28, 4.33, 36.79], [-9.34, 5.88, 36.02], [-0.28, 1.25, 35.24], [-12.16, 2.76, 34.65], [-9.86, 1.23, 34.07], [-8.01, 2.86, 33.25], [-12.98, 4.37, 32.41], [-10.74, 6.12, 31.69], [-8.39, 4.54, 31.31], [-12.89, 2.59, 30.59], [-11.09, 1.36, 29.29], [-8.78, 2.91, 29.09], [-0.47, 1.24, 29.25]], "relaxed_positions_A": [[-7.98, 1.88, 6.57], [-7.99, 5.88, 7.95], [-7.98, 1.48, 8.07], [-9.76, 1.51, 8.68], [-7.99, 3.38, 8.81], [-7.99, 4.91, 9.37], [-9.76, 5.21, 9.83], [-7.99, 0.82, 10.31], [-9.76, 1.13, 10.76], [-9.76, 2.66, 11.29], [-7.99, 4.53, 11.46], [-9.76, 4.57, 12.06], [-9.76, 0.15, 12.19], [-7.99, 1.95, 13.56], [-9.76, 4.15, 13.57], [-7.99, 5.95, 14.94], [-7.99, 1.55, 15.09], [-9.76, 1.56, 15.69], [-7.99, 3.43, 15.84], [-7.99, 4.97, 16.37], [-9.76, 5.29, 16.84], [-7.99, 0.85, 17.29], [-9.76, 1.16, 17.76], [-9.76, 2.71, 18.29], [-7.99, 4.58, 18.44], [-9.76, 4.58, 19.04], [-9.76, 0.19, 19.19], [-7.99, 1.99, 20.56], [-9.76, 4.18, 20.57], [-8.03, 6.01, 21.97], [-7.99, 1.63, 22.07], [-9.78, 1.61, 22.7], [-8.0, 3.48, 22.82], [-7.99, 5.02, 23.36], [-9.78, 5.29, 23.93], [-7.99, 0.93, 24.3], [-9.76, 1.25, 24.74], [-9.77, 2.75, 25.34], [-8.0, 4.66, 25.37], [-9.74, 4.7, 26.04], [-9.71, 0.23, 26.22], [-9.5, 4.16, 27.61], [-4.43, 1.88, 6.57], [-4.44, 5.88, 7.95], [-4.43, 1.48, 8.07], [-6.21, 1.51, 8.68], [-4.44, 3.38, 8.81], [-4.44, 4.91, 9.37], [-6.21, 5.21, 9.83], [-4.44, 0.82, 10.31], [-6.21, 1.13, 10.76], [-6.21, 2.66, 11.29], [-4.44, 4.53, 11.46], [-6.21, 4.57, 12.06], [-6.21, 0.15, 12.19], [-4.44, 1.95, 13.56], [-6.21, 4.15, 13.57], [-4.44, 5.95, 14.94], [-4.44, 1.55, 15.09], [-6.21, 1.56, 15.69], [-4.44, 3.43, 15.84], [-4.44, 4.97, 16.37], [-6.21, 5.29, 16.84], [-4.44, 0.85, 17.29], [-6.21, 1.16, 17.76], [-6.21, 2.71, 18.29], [-4.44, 4.58, 18.44], [-6.21, 4.58, 19.04], [-6.21, 0.19, 19.19], [-4.44, 1.99, 20.56], [-6.21, 4.18, 20.57], [-4.41, 6.0, 21.95], [-4.43, 1.64, 22.07], [-6.21, 1.6, 22.66], [-4.43, 3.48, 22.83], [-4.44, 5.04, 23.35], [-6.21, 5.32, 23.83], [-4.43, 0.92, 24.29], [-6.21, 1.27, 24.7], [-6.2, 2.79, 25.32], [-4.43, 4.67, 25.52], [-6.25, 4.69, 25.99], [-6.23, 0.28, 26.13], [-6.5, 4.41, 27.53], [-0.88, 1.88, 6.57], [-0.89, 5.88, 7.95], [-0.89, 1.48, 8.07], [-2.66, 1.51, 8.68], [-0.89, 3.38, 8.81], [-0.89, 4.91, 9.37], [-2.66, 5.21, 9.83], [-0.89, 0.82, 10.31], [-2.67, 1.13, 10.76], [-2.66, 2.66, 11.29], [-0.89, 4.53, 11.46], [-2.66, 4.57, 12.06], [-2.66, 0.15, 12.19], [-0.89, 1.95, 13.56], [-2.66, 4.15, 13.57], [-0.89, 5.95, 14.94], [-0.89, 1.55, 15.09], [-2.66, 1.56, 15.69], [-0.89, 3.43, 15.84], [-0.89, 4.97, 16.37], [-2.66, 5.29, 16.84], [-0.89, 0.85, 17.29], [-2.66, 1.16, 17.76], [-2.66, 2.71, 18.29], [-0.89, 4.58, 18.44], [-2.66, 4.58, 19.04], [-2.66, 0.19, 19.19], [-0.89, 1.99, 20.56], [-2.66, 4.18, 20.57], [-0.86, 6.01, 21.99], [-0.88, 1.64, 22.08], [-2.65, 1.61, 22.68], [-0.87, 3.48, 22.83], [-0.87, 5.02, 23.38], [-2.66, 5.3, 23.89], [-0.88, 0.93, 24.33], [-2.66, 1.27, 24.71], [-2.67, 2.78, 25.29], [-0.88, 4.68, 25.39], [-2.66, 4.74, 25.97], [-2.65, 0.27, 26.18], [-2.38, 4.25, 27.53], [-11.53, 1.88, 6.57], [-11.54, 5.88, 7.95], [-11.53, 1.48, 8.07], [-13.31, 1.51, 8.68], [-11.54, 3.38, 8.81], [-11.54, 4.91, 9.37], [-13.31, 5.21, 9.83], [-11.54, 0.82, 10.31], [-13.31, 1.13, 10.76], [-13.31, 2.66, 11.29], [-11.54, 4.53, 11.46], [-13.31, 4.57, 12.06], [-13.31, 0.15, 12.19], [-11.53, 1.95, 13.56], [-13.31, 4.15, 13.57], [-11.53, 5.95, 14.94], [-11.53, 1.55, 15.09], [-13.31, 1.56, 15.69], [-11.53, 3.43, 15.84], [-11.53, 4.97, 16.37], [-13.31, 5.29, 16.84], [-11.53, 0.85, 17.29], [-13.31, 1.16, 17.76], [-13.31, 2.71, 18.29], [-11.53, 4.58, 18.44], [-13.31, 4.58, 19.04], [-13.31, 0.19, 19.19], [-11.53, 1.99, 20.56], [-13.31, 4.18, 20.57], [-11.53, 6.0, 21.97], [-11.53, 1.68, 22.08], [-13.29, 1.61, 22.7], [-11.54, 3.5, 22.84], [-11.53, 5.06, 23.36], [-13.28, 5.3, 23.92], [-11.53, 0.88, 24.36], [-13.3, 1.25, 24.75], [-13.29, 2.77, 25.34], [-11.52, 4.65, 25.64], [-13.32, 4.7, 26.03], [-13.33, 0.25, 26.22], [-13.57, 4.25, 27.61], [-1.71, 2.48, 48.53], [-7.36, 3.85, 49.36], [-5.59, 5.26, 47.86], [-2.82, 4.44, 47.54], [-0.76, 6.05, 47.02], [-6.01, 1.23, 46.14], [-3.67, 2.7, 45.52], [-1.37, 1.2, 44.92], [-6.54, 5.84, 44.17], [-4.6, 4.3, 43.4], [-2.27, 5.83, 42.79], [-7.04, 1.17, 42.19], [-5.11, 2.72, 41.43], [-3.14, 1.21, 40.65], [-0.83, 2.72, 40.05], [-5.63, 4.32, 39.47], [-3.67, 5.84, 38.7], [-1.73, 4.3, 37.92], [-6.5, 2.71, 37.31], [-4.18, 1.17, 36.72], [-2.24, 2.72, 35.95], [-7.37, 4.34, 35.17], [-5.06, 5.85, 34.58], [-2.76, 4.32, 34.0], [-0.79, 5.84, 33.19], [-6.07, 1.2, 32.59], [-3.75, 2.71, 31.97], [-2.18, 0.49, 31.23], [-6.36, 5.95, 30.52], [-4.75, 4.03, 29.78], [-0.95, 4.25, 29.1], [-6.17, 1.71, 28.82], [-8.81, 5.61, 48.53], [-0.27, 0.73, 49.36], [-12.69, 2.14, 47.86], [-9.92, 1.32, 47.54], [-7.86, 2.93, 47.02], [-13.11, 4.35, 46.14], [-10.77, 5.83, 45.52], [-8.47, 4.32, 44.92], [-13.63, 2.72, 44.17], [-11.7, 1.18, 43.4], [-9.37, 2.71, 42.79], [-14.14, 4.29, 42.19], [-12.21, 5.84, 41.43], [-10.24, 4.34, 40.65], [-7.93, 5.85, 40.05], [-12.72, 1.2, 39.47], [-10.77, 2.72, 38.7], [-8.83, 1.18, 37.92], [-13.6, 5.83, 37.31], [-11.27, 4.29, 36.72], [-9.34, 5.84, 35.95], [-0.27, 1.21, 35.17], [-12.16, 2.72, 34.58], [-9.86, 1.2, 34.0], [-8.0, 2.83, 33.18], [-13.01, 4.31, 32.35], [-10.79, 6.08, 31.62], [-8.42, 4.53, 31.26], [-12.93, 2.53, 30.52], [-11.12, 1.34, 29.22], [-8.78, 2.85, 29.08], [-0.54, 1.27, 29.14]], "largest_force_eV_per_A": 0.021}, "notes_on_the_results": {"warnings": ["In r²SCAN's narrower gaps the two crystals' bands overlap, so charge that passes between them may make the offsets too small.", "The joined cell has rearranged, moving an atom of Te in Cu₂CdSnTe₄ by 3.2 Å, and another search could end elsewhere."]}, "run_times": ["structure search with the learned potential PET-MAD and D3 (232 atoms): 752 s on 16 vCPUs (AMD EPYC).", "r²SCAN+rVV10 potentials and edges of a bulk crystal in our DFT code, 2 runs (8 to 14 atoms): 6 to 8 s each on 16 vCPUs (AMD EPYC).", "HSE06 band edges of a bulk crystal in our DFT code, 2 runs (8 to 14 atoms): 11 to 22 s each on 16 vCPUs (AMD EPYC, Intel Xeon).", "r²SCAN+rVV10 relaxation of a slab in our DFT code, 6 runs (64 to 232 atoms): 103 to 4,134 s each on 16 vCPUs (AMD EPYC, Intel Xeon).", "r²SCAN+rVV10 single point of a slab in our DFT code, 5 runs (64 to 232 atoms): 55 to 564 s each on 16 vCPUs (AMD EPYC, Intel Xeon)."]}